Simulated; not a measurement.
{"formula": "Zr2Ir3Sn2", "space_group": "R3m", "property": "Bader charges", "method": {"name": "r²SCAN, with Bader's analysis of the density", "program": "our DFT code", "known_error": "In our tests on over 100 crystals, our DFT code's and VASP's mean charges of an element differed by 0.01 e in the median, and by about 0.3 e at most, in perchlorates, where our DFT code's match a calculation with all the electrons."}, "notes": ["Sites are numbered by element in the order of the structure's list, and are given only where an element's atoms differ by 0.05 e or more.", "A Bader charge is not an oxidation state: in a salt it's usually smaller, and in an alloy it also counts how the atoms share the space.", "Our own script averages the atoms' charges, and gives any maximum of the density on a bond between two like atoms of a non-metal or metalloid to those atoms.", "Electrons between the atoms, as in an electride, count as an atom's unless the density has a maximum there.", "The values leave out spin–orbit coupling.", "The remaining notes are on the crystal's structure and ground state.", "The magnetic orders were compared without spin–orbit coupling, which is strong on Ir, and can change which is lowest.", "r²SCAN can give a metal moments that are too large, or that the real one lacks, and can choose the wrong order."], "values": {"mean_charges_e": {"Zr": 1.75, "Ir": -1.48, "Sn": 0.46}, "charges_of_unlike_sites_e": {"Ir1": -1.68, "Ir2": -1.61, "Ir3": -1.14, "Sn1": 0.6, "Sn2": 0.32}, "mean_basin_volumes_Å3": {"Zr": 13.4, "Ir": 22.8, "Sn": 19.0}}, "structure": {"cell": {"a": 4.547, "c": 22.301}, "sites": [["Zr", "3a", 0, 0, 0], ["Zr", "3a", 0, 0, 0.4928], ["Ir", "3a", 0, 0, 0.1221], ["Ir", "3a", 0, 0, 0.6204], ["Ir", "3a", 0, 0, 0.8729], ["Sn", "3a", 0, 0, 0.2505], ["Sn", "3a", 0, 0, 0.7438]], "relaxed_in": "r²SCAN", "starting_structure": "a guess, made by putting other elements into a structure that a learned potential had relaxed, and scaling its cell"}, "ground_state": {"method": "r²SCAN", "program": "our DFT code", "energy_above_hull_meV_per_atom": 33, "magnetic_order": "ferromagnetic"}, "run_times": {"this_property": ["Our DFT code, r²SCAN single point with Bader charges (7 atoms, 864 k-points, spin-polarised): 33 s on 16 vCPUs (AMD EPYC)."]}}